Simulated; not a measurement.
{"material": "Pnma YScO₃(100) on C2/c Y₂MoO₆(010)", "family": "junctions of semiconductors and insulators", "design": {"substrate": "Y2MoO6", "film": "YScO3", "fit": 1}, "method": "One abrupt interface between two stoichiometric slabs in vacuum, at 0 K, with the film strained to the substrate. Indices are on the axes of each space group's standard setting. Each crystal was relaxed beforehand in r²SCAN+rVV10 in VASP. The learned potential PET-MAD ranked its faces and endings, and with D3 chose the arrangement, and but for magnetic metals and some other magnets set the film's thinning and inner displacements and each slab's far face, which DFT holds as they are. r²SCAN+rVV10 in our DFT code (PAW, 480 eV, dipole correction) relaxed up to 6 Å on each side of the interface, and the same atoms of each slab alone, for up to three pairs of endings. The values are those of the pair with the highest work of separation less the cost of its two cuts, which is the potential's less what the bare slabs gain in DFT. Band edges are those of the unstrained bulk crystals in HSE06, plus any spin–orbit shift from r²SCAN in VASP, lined up by the atoms' potentials in each slab's middle, and followed to the interface along any field there.", "check_against_measurements": {"summary": "The valence offsets were compared with published measurements on 103 pairs, whatever face was measured, and the conduction offsets on 40, many of them derived from measured gaps. They were 0.91 and 0.93 eV off (root mean square). Half of the valence offsets were within 0.38 eV, but 19 missed by over 1 eV, and the worst by 3.9 eV. Sorted afterwards, those with a face that is said to be made neutral by a partly filled plane, or with a warning of a field, did no better than predicting no change, and those with a gap of over 6 eV were about 1.2 eV off. The work and the dipole are unchecked. About a fifth of the library was added after this comparison: most of its magnets, ordered alloys and semimetals, every crystal of over 24 atoms, and those with Pr, Nd or a noble gas.", "properties": {"valence offset": {"bar": "missed, with a mean error in a change of 0.92 eV, against a bar of 0.35 and 1.76 for predicting no change", "least_change_taken_as_resolved": "0.95 eV"}, "conduction offset": {"bar": "missed, with a mean error in a change of 0.70 eV, against a bar of 0.35 and 1.42 for predicting no change", "least_change_taken_as_resolved": "0.95 eV"}}}, "warnings": ["Only those faces of Y₂MoO₆ that have small cells were tried, so it may have one of lower energy.", "Nothing tests how far the two crystals would react in time, or whether this interface could be grown. Other faces, endings or oxygen contents can give very different values."], "caution": "Some of these results are doubtful; see the notes after them.", "substrate": {"formula": "Y2MoO6", "space_group": "C2/c", "lattice_lengths_A": [16.307, 10.98, 5.335], "face": "(010)", "cells_in_the_ending": 1, "outer_planes_before_relaxing": "O, O₃ at 0.5 Å, O₂ at 0.8 Å, Y₃ at 1.4 Å (the cut goes through a plane of O₄, and leaves it partly filled, with O)", "on_the_relaxed_bare_face": "each element's outermost atom lies at a depth of 0.0 Å for O, 0.9 Å for Y and 1.2 Å for Mo", "hse06_gap_eV": 3.33, "r2scan_rvv10_gap_without_spin_orbit_coupling_eV": 2.3, "spin_orbit_coupling_included": true, "bare_ionisation_energy_eV": 7.79, "bare_electron_affinity_eV": 4.46}, "film": {"formula": "YScO3", "space_group": "Pnma", "lattice_lengths_A": [5.715, 7.888, 5.417], "face": "(100)", "cells_in_the_ending": 1, "outer_planes_before_relaxing": "O₂, YO at 0.8 Å, Sc₂ at 1.1 Å, YO at 1.4 Å", "on_the_relaxed_bare_face": "each element's outermost atom lies at a depth of 0.0 Å for O, 0.6 Å for Y and 0.9 Å for Sc", "note": "The lattice lengths are the unstrained crystal's, and the bare levels the strained film's.", "hse06_gap_eV": 6.3, "r2scan_rvv10_gap_without_spin_orbit_coupling_eV": 5.03, "spin_orbit_coupling_included": true, "bare_ionisation_energy_eV": 7.13, "bare_electron_affinity_eV": 0.83}, "fit": "2 cells of YScO₃(100) on 1 of Y₂MoO₆(010), with [001] along [001], in 82.6 Å² and 284 atoms; the film is strained by −0.9% and −2.4% in the plane and +1.3% along its normal", "values": {"valence_offset_eV": 0.12, "conduction_offset_eV": 3.09, "work_of_separation_J_per_m2": 2.05, "shortest_distance_across_A": 2.02, "interface_dipole_eV": -0.55, "alignment": "between types I and II, as the two valence edges are nearly level"}, "standard_errors": {}, "definitions": {"valence_offset_eV": "The film's valence edge less the substrate's.", "conduction_offset_eV": "The film's conduction edge less the substrate's.", "work_of_separation_J_per_m2": "The energy to part the interface into two relaxed slabs, with the film still strained.", "shortest_distance_across_A": "The shortest distance between an atom of the substrate and one of the film.", "interface_dipole_eV": "How far joining raises the film's levels against the substrate's, from where a common vacuum level puts them."}, "search": ["the learned potential PET-MAD, with D3's dispersion, relaxed 30 placings of 2 pairs of endings, and has a work of separation of 2.15 J/m² for this one", "Y₂MoO₆ ends, before relaxing and in one cell of its face, in O, O₃ at 0.5 Å, O₂ at 0.8 Å, Y₃ at 1.4 Å (the cut goes through a plane of O₄, and leaves it partly filled, with O)", "YScO₃ ends, before relaxing and in one cell of its face, in O₂, YO at 0.8 Å, Sc₂ at 1.1 Å, YO at 1.4 Å"], "other_endings": ["in the same DFT with Y₂MoO₆ ending in O₄, O₂ at 0.4 Å, Y₃ at 1.0 Å, YMo₂ at 1.3 Å, which ranks 0.38 J/m² behind: valence offset +0.51 eV, conduction offset +3.49 eV, dipole −0.19 eV and work of separation 1.58 J/m², with a bare ionisation energy of 7.83 eV for Y₂MoO₆ and Sc–O nearest across (its joined cell's furthest atom, of O, moved 1.24 Å; less sure, for a rearranged joined cell)"], "bonding": "shortest distance across 2.02 Å (Sc–O, the film's atom first); contacts within 1.17 times their covalent radii and 0.7 Å of both atoms' shortest: Sc–O 4.8 per nm² at 2.02–2.16 Å, O–Mo 1.2 per nm² at 2.22 Å, Y–O 8.5 per nm² at 2.24–2.77 Å, O–Y 9.7 per nm² at 2.24–2.75 Å", "structure": {"cell_A": [[5.335, 0.0, 0.0], [0.23, 15.488, 0.0], [0.0, 0.0, 56.0]], "symbols": "O O O O O O Y Y Y Y Mo Mo O O O O O O O O O O O O Mo Mo Y Y Y Y O O O O O O O O O O O O Y Y Y Y Mo Mo O O O O O O O O O O O O Mo Mo Y Y Y Y O O O O O O O O O O O O Y Y Y Y Mo Mo O O O O O O O O O O O O Mo Mo Y Y Y Y O O O O O O O O O O O O Y Y Y Y Mo Mo O O O O O O O O O O O O Mo Mo Y Y Y Y O O O O O O O O Y O Sc Sc O Y O O O O Y O Sc Sc O Y O O O O Y O Sc Sc O Y O O O O Y O Sc Sc O Y O O O O Y O Sc Sc O Y O O O O Y O Sc Sc O Y O O O O Y O Sc Sc O Y O O O O Y O Sc Sc O Y O O O O Y O Sc Sc O Y O O O O Y O Sc Sc O Y O O O O Y O Sc Sc O Y O O O O Y O Sc Sc O Y O O O O Y O Sc Sc O Y O O O O Y O Sc Sc O Y O O", "substrate_atoms": 144, "positions_from_the_learned_potential_A": [[4.6, 1.83, 7.27], [0.61, 14.28, 7.4], [5.03, 9.29, 7.45], [2.71, 6.64, 7.39], [3.16, 11.38, 7.64], [4.79, 4.74, 7.53], [4.35, 0.04, 8.33], [1.6, 12.9, 8.51], [0.66, 2.93, 8.24], [1.2, 7.89, 8.69], [4.15, 10.28, 8.61], [3.6, 5.62, 8.51], [5.28, 11.56, 9.32], [2.53, 4.26, 9.08], [2.76, 9.37, 9.4], [4.95, 6.5, 9.45], [2.96, 14.34, 9.54], [0.27, 1.27, 9.73], [5.34, 9.12, 10.05], [2.46, 6.68, 10.04], [5.51, 13.97, 10.21], [2.97, 1.61, 10.16], [2.75, 11.96, 10.4], [5.31, 3.73, 10.25], [4.07, 13.09, 10.96], [4.27, 2.42, 11.05], [1.43, 0.01, 11.09], [1.26, 10.39, 11.34], [1.59, 5.12, 11.33], [4.08, 7.75, 11.37], [4.85, 11.88, 12.02], [3.38, 3.64, 12.02], [3.41, 14.24, 12.16], [4.9, 1.25, 12.25], [2.72, 9.18, 12.38], [0.15, 6.32, 12.37], [2.83, 6.32, 12.79], [5.4, 9.16, 12.79], [2.19, 1.24, 12.93], [0.7, 14.25, 12.93], [0.74, 3.65, 13.15], [2.16, 11.84, 13.15], [1.45, 7.74, 13.77], [4.28, 5.13, 13.86], [3.95, 10.36, 13.86], [4.0, 0.0, 14.07], [1.55, 2.39, 14.14], [1.34, 13.1, 14.14], [2.78, 3.55, 14.84], [5.45, 11.94, 14.84], [0.15, 1.64, 15.01], [2.74, 13.85, 15.01], [5.38, 6.61, 15.18], [2.85, 8.87, 15.18], [2.73, 1.13, 15.49], [5.5, 14.36, 15.49], [2.63, 6.11, 15.66], [0.27, 9.38, 15.66], [5.34, 4.19, 15.83], [2.89, 11.29, 15.83], [1.23, 5.36, 16.53], [1.67, 10.13, 16.53], [4.12, 7.74, 16.6], [3.83, 2.61, 16.8], [4.4, 12.88, 16.8], [1.33, 0.0, 16.9], [2.04, 4.1, 17.52], [0.85, 11.39, 17.52], [0.59, 6.51, 17.74], [2.31, 8.98, 17.74], [5.29, 1.42, 17.88], [2.95, 14.07, 17.88], [0.28, 14.07, 18.28], [2.62, 1.42, 18.28], [4.98, 8.98, 18.42], [3.26, 6.51, 18.42], [3.52, 11.39, 18.64], [4.71, 4.1, 18.64], [4.0, 0.0, 19.26], [1.73, 12.88, 19.35], [1.17, 2.61, 19.35], [1.45, 7.74, 19.56], [4.33, 10.13, 19.63], [3.9, 5.36, 19.63], [0.23, 11.29, 20.33], [2.67, 4.19, 20.33], [2.94, 9.38, 20.5], [5.3, 6.11, 20.5], [2.83, 14.36, 20.67], [0.07, 1.13, 20.67], [0.18, 8.87, 20.98], [2.72, 6.61, 20.98], [5.41, 13.85, 21.15], [2.82, 1.64, 21.15], [2.78, 11.94, 21.32], [0.11, 3.55, 21.32], [4.01, 13.1, 22.02], [4.22, 2.39, 22.02], [1.33, 0.0, 22.09], [1.28, 10.36, 22.29], [1.61, 5.13, 22.29], [4.12, 7.74, 22.39], [4.83, 11.84, 23.01], [3.4, 3.65, 23.01], [3.37, 14.25, 23.23], [4.86, 1.24, 23.23], [2.71, 9.13, 23.43], [0.16, 6.3, 23.47], [2.83, 6.36, 23.71], [5.39, 9.13, 23.75], [2.19, 1.22, 23.99], [0.75, 14.28, 23.98], [0.75, 3.64, 24.42], [2.15, 11.86, 24.0], [1.41, 7.72, 24.8], [4.16, 5.18, 24.88], [3.96, 10.3, 24.83], [4.31, 15.43, 25.07], [1.64, 2.34, 25.25], [1.41, 13.04, 25.1], [3.05, 3.35, 25.81], [5.31, 12.06, 25.6], [0.27, 1.6, 26.19], [2.83, 13.86, 25.91], [5.03, 6.5, 26.48], [2.81, 8.91, 26.28], [2.82, 0.94, 26.61], [0.25, 14.42, 26.63], [2.24, 5.81, 26.2], [0.19, 9.25, 26.5], [0.23, 4.15, 27.71], [2.52, 11.42, 26.48], [1.19, 5.81, 27.63], [1.59, 10.11, 27.33], [4.06, 7.94, 28.02], [4.02, 2.51, 27.69], [4.27, 12.91, 27.55], [1.64, 15.46, 28.1], [2.39, 5.09, 28.86], [0.39, 11.31, 28.06], [1.56, 7.53, 28.12], [2.56, 9.95, 28.84], [2.54, 13.24, 28.79], [2.31, 2.26, 28.94], [1.41, 1.99, 48.72], [1.47, 5.58, 48.73], [0.97, 15.4, 48.08], [3.98, 3.77, 48.3], [3.27, 5.59, 47.85], [3.22, 1.95, 47.85], [3.09, 15.39, 47.72], [0.69, 3.79, 47.65], [4.93, 1.31, 46.73], [5.12, 13.97, 46.74], [2.38, 2.31, 46.08], [2.42, 5.2, 46.09], [3.7, 15.4, 45.43], [5.34, 3.78, 45.39], [0.72, 5.69, 45.03], [0.67, 1.85, 45.03], [1.57, 15.38, 44.76], [3.28, 3.76, 44.61], [4.36, 1.33, 43.89], [4.54, 13.98, 43.88], [1.69, 2.35, 43.25], [1.74, 5.21, 43.24], [0.8, 15.38, 42.53], [4.09, 3.77, 42.47], [3.42, 5.71, 42.14], [3.37, 1.84, 42.14], [2.88, 15.39, 41.81], [0.83, 3.78, 41.74], [5.04, 1.32, 41.03], [5.22, 13.95, 41.04], [2.38, 2.34, 40.35], [2.43, 5.19, 40.35], [3.67, 15.4, 39.64], [5.37, 3.78, 39.58], [0.76, 5.71, 39.24], [0.7, 1.84, 39.24], [1.59, 15.38, 38.91], [3.3, 3.76, 38.85], [4.35, 1.34, 38.14], [4.53, 13.96, 38.14], [1.69, 2.35, 37.46], [1.74, 5.21, 37.45], [0.8, 15.38, 36.75], [4.09, 3.77, 36.68], [3.42, 5.71, 36.35], [3.37, 1.84, 36.35], [2.88, 15.39, 36.02], [0.83, 3.78, 35.95], [5.04, 1.32, 35.24], [5.22, 13.95, 35.25], [2.4, 2.36, 34.58], [2.43, 5.2, 34.56], [3.68, 15.41, 33.88], [5.38, 3.78, 33.8], [0.78, 5.7, 33.4], [0.73, 1.86, 33.47], [1.59, 15.39, 33.19], [3.31, 3.79, 33.01], [4.38, 1.3, 32.36], [4.52, 13.98, 32.4], [1.76, 2.39, 31.75], [1.78, 5.2, 31.61], [0.66, 15.31, 31.12], [4.15, 3.69, 30.8], [3.56, 5.67, 30.54], [3.33, 1.72, 30.59], [2.65, 15.41, 30.28], [0.93, 3.68, 30.06], [5.07, 1.29, 29.36], [5.25, 13.81, 29.55], [1.52, 9.73, 48.72], [1.58, 13.32, 48.73], [0.86, 7.66, 48.08], [4.09, 11.51, 48.3], [3.38, 13.34, 47.85], [3.33, 9.7, 47.85], [2.98, 7.65, 47.72], [0.8, 11.54, 47.65], [5.04, 9.06, 46.73], [5.0, 6.22, 46.74], [2.5, 10.06, 46.08], [2.54, 12.95, 46.09], [3.59, 7.66, 45.43], [5.46, 11.52, 45.39], [0.83, 13.43, 45.03], [0.78, 9.6, 45.03], [1.46, 7.64, 44.76], [3.39, 11.5, 44.61], [4.47, 9.07, 43.89], [4.43, 6.24, 43.88], [1.81, 10.09, 43.25], [1.85, 12.95, 43.24], [0.68, 7.64, 42.53], [4.2, 11.51, 42.47], [3.54, 13.45, 42.14], [3.48, 9.58, 42.14], [2.76, 7.65, 41.81], [0.94, 11.52, 41.74], [5.15, 9.07, 41.03], [5.11, 6.21, 41.04], [2.5, 10.08, 40.35], [2.54, 12.94, 40.35], [3.55, 7.65, 39.64], [5.49, 11.52, 39.58], [0.87, 13.45, 39.24], [0.81, 9.58, 39.24], [1.48, 7.64, 38.91], [3.41, 11.51, 38.85], [4.46, 9.08, 38.14], [4.42, 6.22, 38.14], [1.81, 10.09, 37.46], [1.85, 12.95, 37.45], [0.68, 7.64, 36.75], [4.2, 11.51, 36.68], [3.54, 13.45, 36.35], [3.48, 9.58, 36.35], [2.76, 7.65, 36.02], [0.94, 11.52, 35.95], [5.15, 9.07, 35.24], [5.11, 6.21, 35.25], [2.47, 10.11, 34.6], [2.54, 12.93, 34.61], [3.56, 7.62, 33.85], [5.49, 11.53, 33.8], [0.88, 13.44, 33.5], [0.83, 9.57, 33.44], [1.47, 7.64, 33.06], [3.41, 11.52, 33.07], [4.39, 9.17, 32.49], [4.4, 6.13, 32.38], [1.8, 10.12, 31.67], [1.85, 12.98, 31.74], [0.91, 7.63, 30.76], [4.16, 11.56, 30.88], [3.47, 13.55, 30.54], [3.58, 9.57, 30.69], [3.01, 7.63, 30.29], [0.92, 11.64, 30.21], [5.18, 9.12, 29.56], [5.17, 6.16, 29.37]], "relaxed_positions_A": [[4.6, 1.83, 7.27], [0.61, 14.28, 7.4], [5.03, 9.29, 7.45], [2.71, 6.64, 7.39], [3.16, 11.38, 7.64], [4.79, 4.74, 7.53], [4.35, 0.04, 8.33], [1.6, 12.9, 8.51], [0.66, 2.93, 8.24], [1.2, 7.89, 8.69], [4.15, 10.28, 8.61], [3.6, 5.62, 8.51], [5.28, 11.56, 9.32], [2.53, 4.26, 9.08], [2.76, 9.37, 9.4], [4.95, 6.5, 9.45], [2.96, 14.34, 9.54], [0.27, 1.27, 9.73], [5.34, 9.12, 10.05], [2.46, 6.68, 10.04], [5.51, 13.97, 10.21], [2.97, 1.61, 10.16], [2.75, 11.96, 10.4], [5.31, 3.73, 10.25], [4.07, 13.09, 10.96], [4.27, 2.42, 11.05], [1.43, 0.01, 11.09], [1.26, 10.39, 11.34], [1.59, 5.12, 11.33], [4.08, 7.75, 11.37], [4.85, 11.88, 12.02], [3.38, 3.64, 12.02], [3.41, 14.24, 12.16], [4.9, 1.25, 12.25], [2.72, 9.18, 12.38], [0.15, 6.32, 12.37], [2.83, 6.32, 12.79], [5.4, 9.16, 12.79], [2.19, 1.24, 12.93], [0.7, 14.25, 12.93], [0.74, 3.65, 13.15], [2.16, 11.84, 13.15], [1.45, 7.74, 13.77], [4.28, 5.13, 13.86], [3.95, 10.36, 13.86], [4.0, 0.0, 14.07], [1.55, 2.39, 14.14], [1.34, 13.1, 14.14], [2.78, 3.55, 14.84], [5.45, 11.94, 14.84], [0.15, 1.64, 15.01], [2.74, 13.85, 15.01], [5.38, 6.61, 15.18], [2.85, 8.87, 15.18], [2.73, 1.13, 15.49], [5.5, 14.36, 15.49], [2.63, 6.11, 15.66], [0.27, 9.38, 15.66], [5.34, 4.19, 15.83], [2.89, 11.29, 15.83], [1.23, 5.36, 16.53], [1.67, 10.13, 16.53], [4.12, 7.74, 16.6], [3.83, 2.61, 16.8], [4.4, 12.88, 16.8], [1.33, 0.0, 16.9], [2.04, 4.1, 17.52], [0.85, 11.39, 17.52], [0.59, 6.51, 17.74], [2.31, 8.98, 17.74], [5.29, 1.42, 17.88], [2.95, 14.07, 17.88], [0.28, 14.07, 18.28], [2.62, 1.42, 18.28], [4.98, 8.98, 18.42], [3.26, 6.51, 18.42], [3.52, 11.39, 18.64], [4.71, 4.1, 18.64], [4.0, 0.0, 19.26], [1.73, 12.88, 19.35], [1.17, 2.61, 19.35], [1.45, 7.74, 19.56], [4.33, 10.13, 19.63], [3.9, 5.36, 19.63], [0.23, 11.29, 20.33], [2.67, 4.19, 20.33], [2.94, 9.38, 20.5], [5.3, 6.11, 20.5], [2.83, 14.36, 20.67], [0.07, 1.13, 20.67], [0.18, 8.87, 20.98], [2.72, 6.61, 20.98], [5.41, 13.85, 21.15], [2.82, 1.64, 21.15], [2.78, 11.94, 21.32], [0.11, 3.55, 21.32], [4.01, 13.1, 22.02], [4.22, 2.39, 22.02], [1.33, 0.0, 22.09], [1.28, 10.36, 22.29], [1.61, 5.13, 22.29], [4.12, 7.74, 22.39], [4.83, 11.84, 23.01], [3.4, 3.65, 23.01], [3.37, 14.25, 23.23], [4.86, 1.24, 23.23], [2.7, 9.13, 23.42], [0.16, 6.3, 23.45], [2.83, 6.36, 23.69], [5.39, 9.13, 23.73], [2.18, 1.22, 23.98], [0.75, 14.28, 23.96], [0.76, 3.64, 24.42], [2.15, 11.87, 23.99], [1.39, 7.71, 24.81], [4.16, 5.19, 24.9], [3.95, 10.3, 24.83], [4.31, 15.44, 25.09], [1.65, 2.34, 25.25], [1.4, 13.05, 25.09], [3.06, 3.35, 25.8], [5.3, 12.07, 25.59], [0.27, 1.6, 26.19], [2.83, 13.86, 25.91], [5.06, 6.54, 26.42], [2.81, 8.91, 26.25], [2.82, 0.95, 26.59], [0.26, 14.41, 26.6], [2.28, 5.84, 26.2], [0.17, 9.27, 26.48], [0.22, 4.17, 27.64], [2.53, 11.41, 26.47], [1.2, 5.82, 27.62], [1.59, 10.1, 27.32], [4.09, 7.93, 28.0], [4.02, 2.53, 27.69], [4.27, 12.91, 27.55], [1.63, 15.46, 28.1], [2.4, 5.1, 28.83], [0.41, 11.31, 28.04], [1.54, 7.56, 28.08], [2.57, 9.96, 28.82], [2.53, 13.24, 28.77], [2.3, 2.28, 28.93], [1.42, 1.99, 48.72], [1.48, 5.58, 48.72], [0.99, 15.4, 48.07], [3.99, 3.77, 48.29], [3.28, 5.6, 47.84], [3.23, 1.96, 47.85], [3.11, 15.4, 47.71], [0.7, 3.8, 47.65], [4.94, 1.32, 46.72], [5.13, 13.97, 46.73], [2.4, 2.32, 46.08], [2.44, 5.21, 46.08], [3.72, 15.41, 45.42], [5.36, 3.78, 45.38], [0.73, 5.69, 45.02], [0.68, 1.86, 45.02], [1.59, 15.39, 44.75], [3.29, 3.76, 44.6], [4.37, 1.33, 43.88], [4.56, 13.98, 43.87], [1.71, 2.35, 43.24], [1.75, 5.21, 43.23], [0.81, 15.38, 42.53], [4.1, 3.77, 42.46], [3.44, 5.71, 42.13], [3.38, 1.84, 42.13], [2.89, 15.4, 41.8], [0.84, 3.78, 41.73], [5.05, 1.33, 41.02], [5.24, 13.96, 41.03], [2.4, 2.34, 40.34], [2.44, 5.2, 40.34], [3.68, 15.4, 39.63], [5.39, 3.78, 39.57], [0.77, 5.71, 39.24], [0.71, 1.84, 39.24], [1.61, 15.39, 38.9], [3.31, 3.77, 38.84], [4.36, 1.34, 38.13], [4.55, 13.97, 38.13], [1.71, 2.35, 37.45], [1.75, 5.21, 37.44], [0.81, 15.38, 36.74], [4.1, 3.77, 36.67], [3.44, 5.71, 36.34], [3.38, 1.84, 36.34], [2.89, 15.4, 36.01], [0.84, 3.78, 35.95], [5.05, 1.33, 35.24], [5.24, 13.96, 35.24], [2.42, 2.35, 34.55], [2.45, 5.21, 34.53], [3.68, 15.41, 33.88], [5.39, 3.78, 33.77], [0.79, 5.71, 33.4], [0.74, 1.86, 33.47], [1.59, 15.39, 33.18], [3.32, 3.79, 33.0], [4.39, 1.31, 32.35], [4.53, 13.98, 32.38], [1.76, 2.4, 31.73], [1.78, 5.21, 31.58], [0.66, 15.31, 31.12], [4.15, 3.7, 30.76], [3.56, 5.69, 30.53], [3.32, 1.72, 30.58], [2.64, 15.42, 30.25], [0.93, 3.68, 30.06], [5.07, 1.29, 29.34], [5.25, 13.83, 29.52], [1.54, 9.74, 48.72], [1.6, 13.33, 48.72], [0.87, 7.66, 48.07], [4.11, 11.52, 48.29], [3.4, 13.34, 47.84], [3.35, 9.7, 47.85], [2.99, 7.65, 47.71], [0.81, 11.54, 47.65], [5.06, 9.06, 46.72], [5.02, 6.23, 46.73], [2.51, 10.06, 46.08], [2.55, 12.95, 46.08], [3.6, 7.66, 45.42], [5.47, 11.53, 45.38], [0.85, 13.44, 45.02], [0.8, 9.6, 45.02], [1.47, 7.64, 44.75], [3.41, 11.51, 44.6], [4.49, 9.08, 43.88], [4.44, 6.24, 43.87], [1.82, 10.1, 43.24], [1.87, 12.95, 43.23], [0.7, 7.64, 42.53], [4.22, 11.51, 42.46], [3.55, 13.46, 42.13], [3.49, 9.59, 42.13], [2.78, 7.65, 41.8], [0.96, 11.53, 41.73], [5.17, 9.07, 41.02], [5.12, 6.21, 41.03], [2.51, 10.09, 40.34], [2.56, 12.94, 40.34], [3.57, 7.66, 39.63], [5.5, 11.53, 39.57], [0.89, 13.46, 39.24], [0.83, 9.58, 39.24], [1.49, 7.64, 38.9], [3.42, 11.51, 38.84], [4.48, 9.08, 38.13], [4.43, 6.22, 38.13], [1.82, 10.1, 37.45], [1.87, 12.95, 37.44], [0.7, 7.64, 36.74], [4.22, 11.51, 36.67], [3.55, 13.46, 36.34], [3.49, 9.59, 36.34], [2.78, 7.65, 36.01], [0.96, 11.53, 35.95], [5.17, 9.07, 35.24], [5.12, 6.21, 35.24], [2.49, 10.1, 34.57], [2.55, 12.94, 34.58], [3.57, 7.62, 33.85], [5.5, 11.53, 33.78], [0.88, 13.44, 33.5], [0.84, 9.57, 33.44], [1.49, 7.64, 33.04], [3.42, 11.52, 33.06], [4.42, 9.15, 32.46], [4.42, 6.15, 32.35], [1.81, 10.11, 31.64], [1.85, 12.99, 31.71], [0.91, 7.63, 30.77], [4.16, 11.56, 30.85], [3.47, 13.56, 30.53], [3.59, 9.57, 30.68], [3.0, 7.63, 30.23], [0.93, 11.63, 30.19], [5.2, 9.13, 29.54], [5.17, 6.17, 29.33]], "largest_force_eV_per_A": 0.05}, "notes_on_the_results": {"warnings": ["Y₂MoO₆'s bare levels, and so the dipole, are those of its partly filled plane, and may be far from a real surface's. So may the line-up, where the crystals hardly bond.", "The joined cell has rearranged, moving an atom of O in Y₂MoO₆ by 1.6 Å, and another search could end elsewhere."]}, "run_times": ["structure search with the learned potential PET-MAD and D3 (284 atoms): 657 s on 16 vCPUs (Intel Xeon).", "r²SCAN+rVV10 potentials and edges of a bulk crystal in our DFT code, 2 runs (20 to 36 atoms): 13 to 29 s each on 16 vCPUs (AMD EPYC, Intel Xeon).", "HSE06 band edges of a bulk crystal in our DFT code, 2 runs (20 to 36 atoms): 14 s each on 60 vCPUs (AMD EPYC).", "r²SCAN+rVV10 relaxation of a slab in our DFT code, 5 runs (140 to 284 atoms): 155 to 2,711 s each on 16 vCPUs (AMD EPYC, Intel Xeon).", "r²SCAN+rVV10 single point of a slab in our DFT code, 5 runs (140 to 284 atoms): 75 to 746 s each on 16 vCPUs (AMD EPYC, Intel Xeon)."]}